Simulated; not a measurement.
{"series": "Local modes of Ga_Si–C_i in 4H-SiC, by charge", "what_changes": "the charge", "about": "These values are gathered from the members' own records, and the series may have further members that aren't given here. A pair of members is compared in the methods that have both. The methods disagree on it if two put it in opposite orders, each by more than any stated margin, and it's otherwise too close to tell if one is within that margin. Signs are counted likewise. A percentage is null where the mean size is within the margin. Agreement between methods doesn't show that they're right.", "quantities": [{"quantity": "the harmonic wavenumber of the highest local vibrational mode of the defect's light atoms and their neighbours, in cm⁻¹", "methods_and_checks": ["Plane-wave PAW DFT in VASP, by finite displacements, in cells of 64 to 224 sites. Each method relaxes the defect itself, on one fixed lattice. A mode counts as local only outside the host's phonon bands, so a defect with none may still vibrate faster than one whose mode lies in a gap between them. Another method's value is for the mode that is highest in r²SCAN, though it may not be that method's own highest. It's r²SCAN's value times their ratio, which may be from a smaller cell or fewer k-points. A small v is a vacancy. For modes of heavier atoms, r²SCAN passed a check against 45 measured lines in semiconductors, with none in an oxide. It found no mode for one. Its harmonic values of the rest were 2.0% off on average and 9% at worst, and its changes between defects in one host were 8% off, with the right sign in 269 of the 270 that were over 3%. HSE06 was about 2% off, and PBEsol and RPBE 3 to 4% too low."], "members": [{"member": "-1", "note": "In r²SCAN it lies 65% above the host's phonon bands. The light atom with the largest share is C (49%), which is nearest to C at 1.35 Å and Si at 1.78 Å.", "r²SCAN": 1580.0, "HSE06": 1607.0, "PBEsol": 1539.0, "RPBE": 1538.0}, {"member": "0", "note": "In r²SCAN it lies 89% above the host's phonon bands. The light atom with the largest share is C (50%), which is nearest to C at 1.29 Å and Si at 1.79 Å.", "r²SCAN": 1809.0, "HSE06": 1849.0, "PBEsol": 1749.0, "RPBE": 1754.0}, {"member": "+1", "note": "In r²SCAN it lies 94% above the host's phonon bands. The light atom with the largest share is C (51%), which is nearest to C at 1.25 Å and Si at 1.80 Å.", "r²SCAN": 1852.0, "HSE06": 1927.0, "PBEsol": 1802.0, "RPBE": 1810.0}], "agreement": {"margin": 10.0, "all methods": {"on_each_member's_sign": {"agree": 3, "disagree": 0}, "on_each_pair's_order": {"agree": 3, "disagree": 0}}, "HSE06 against r²SCAN": {"on_each_member's_sign": {"agree": 3, "disagree": 0}, "on_each_pair's_order": {"agree": 3, "disagree": 0}, "mean_difference": 47.3, "mean_absolute_difference_as_percent_of_the_mean_size": 2.7, "mean_absolute_difference_in_changes_between_members_as_percent_of_their_mean_size": 17.6}, "PBEsol against r²SCAN": {"on_each_member's_sign": {"agree": 3, "disagree": 0}, "on_each_pair's_order": {"agree": 3, "disagree": 0}, "mean_difference": -50.3, "mean_absolute_difference_as_percent_of_the_mean_size": 2.9, "mean_absolute_difference_in_changes_between_members_as_percent_of_their_mean_size": 7.0}, "RPBE against r²SCAN": {"on_each_member's_sign": {"agree": 3, "disagree": 0}, "on_each_pair's_order": {"agree": 3, "disagree": 0}, "mean_difference": -46.3, "mean_absolute_difference_as_percent_of_the_mean_size": 2.7, "mean_absolute_difference_in_changes_between_members_as_percent_of_their_mean_size": 4.8}}}]}